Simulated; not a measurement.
{"formula": "Rb2B2S7", "space_group": "C2/c", "property": "orbital make-up of the electronic states", "method": {"name": "r²SCAN+rVV10, with Löwdin's projections of the states", "program": "our DFT code", "known_error": "In our tests on 61 crystals, our DFT code and VASP agreed within 0.05 eV on a centre and 1 point on a share nine times in ten, but another choice of orbitals often changes a share by 10 to 60% of itself, and typically moves a centre by 0.1 eV, or by 0.3 for an early metal's d and 0.7 for a metal's p."}, "notes": ["Our DFT code projects the states on free atoms' orbitals, made orthogonal by Löwdin's method, and our own script averages over energy, so counts and shares are approximate.", "A shell's centre is the mean energy of the middle 80% of its filled states, over all its element's atoms, and its marks are the means around their 10% and 90% points. Its count includes its share of the bonds, so a formally empty shell has one too.", "Energies are from the valence-band top, and states are counted down to −17 eV. A shell may have gaps between its marks, so its centre is a mean and needn't be a level. Weight in a distant band can pull a mark far out, and the centre too.", "The shares of the highest filled and the lowest empty state are means over any states that are degenerate with them. Those within 0.3 eV can differ, since a flatter band nearby can outweigh that state.", "The rest of the states lies in shells that aren't named, such as most elements' outer s, or in no orbital, as between the atoms. Most metals' empty p shells aren't projected on, so their neighbours' counts and shares take in part of that weight.", "These states are calculated without spin–orbit coupling, which would split Rb 4p.", "The remaining notes are on the crystal's structure and ground state.", "The gap in r²SCAN+rVV10 is typically 20 to 30% too narrow, by our tests."], "structure": {"cell": {"a": 15.015, "b": 7, "c": 11.935, "beta": 123.21}, "sites": [["Rb", "8f", 0.1034, 0.2379, 0.0208], ["B", "8f", 0.1161, 0.2722, 0.3516], ["S", "4e", 0, 0.4475, 0.25], ["S", "8f", 0.0767, 0.0236, 0.2692], ["S", "8f", 0.137, 0.2858, 0.5247], ["S", "8f", 0.2291, 0.3778, 0.3434]], "relaxed_in": "r²SCAN+rVV10", "starting_structure": "a guess, made by putting other elements into another crystal's structure, and relaxing or resizing it with learned potentials"}, "values": {"filled_shells": {"Rb 4p": {"electrons_per_atom": 6.0, "centre_eV": -10.12, "lower_mark_eV": -10.2, "upper_mark_eV": -10.0}, "B 2p": {"electrons_per_atom": 2.3, "centre_eV": null, "lower_mark_eV": null, "upper_mark_eV": -1.9}, "S 3p": {"electrons_per_atom": 4.4, "centre_eV": -2.83, "lower_mark_eV": -7.3, "upper_mark_eV": -0.3}}, "shares_within_0.3_eV_of_the_valence_band_top_percent": {"S 3p": 94, "B 2p": 2, "the rest": 4}, "shares_within_0.3_eV_of_the_conduction_band_bottom_percent": {"S 3p": 70, "B 2p": 6, "the rest": 24}, "shares_of_the_highest_filled_state_percent": {"S 3p": 95, "B 2p": 2, "the rest": 3}, "shares_of_the_lowest_empty_state_percent": {"S 3p": 65, "B 2p": 6, "the rest": 29}}, "ground_state": {"method": "r²SCAN+rVV10", "program": "our DFT code", "energy_above_hull_meV_per_atom": 0, "magnetic_order": "none"}, "notes_on_the_results": {"notes": ["Part of B 2p lies far down, among the s bands, which pull its lower mark down to −14.1 eV, and can pull its centre too, which comes out at −6.64 eV, so neither is given as a value.", "The highest energy at which Rb 4p holds most of the states is −9.95 eV, and the next band begins 1.95 eV above that."]}, "run_times": {"this_property": ["Our DFT code, r²SCAN+rVV10 single point with density of states (22 atoms, 4×4×4 k-mesh, 9×9×9 k-mesh for the density of states): 69 s on 16 vCPUs (AMD EPYC)."]}}